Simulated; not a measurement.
{"film": "amorphous In–Ga–Zn oxide (In:Ga:Zn = 1:3:6)", "defect": "one added F", "series": "Added F atoms in amorphous In–Ga–Zn oxide (In:Ga:Zn = 1:3:6), from site to site", "method": "Plane-wave PAW DFT in our DFT code, at the one k-point (¼, ¼, ¼) and at the film's own fixed lattice. r²SCAN found the structures, with the middle of a smooth cutoff at 330 eV in the searches and then at 540 eV. HSE06, DD-PBE0 and HISS are single points at those structures, at 510 eV. DD-PBE0 has 1/ε∞ = 0.288 of exact exchange, by the film's calculated ε∞, and HISS is a double range-separated hybrid. An even number of electrons was relaxed without spin, and then tested for a lower magnetic state in r²SCAN, but not in the hybrids. \"HSE06, relaxed\" is no single point, but has each structure converged again in HSE06. At each charge DFT relaxed starting structures about the site. Where a first round of those gave a form of the wanted sort, with an even number of electrons, a learned potential proposed more. The lowest form of that sort was taken, which needn't be the lowest in the cell. Where hops were searched, it then settled, step by step, into any lower minimum that it reaches with its charge kept, either over less than 0.2 eV or, if that minimum is no hop away, by a way no higher than its lowest hop. The film wasn't annealed about it. Only the ion F⁻ was searched, between the film's atoms or in the place of an O that it pushes out. The first starts lay within about 3.5 Å of the chosen O, and were followed wherever they relaxed to. A hop moves the defect by over 1.5 Å, or changes which anions are bonded to each other. It keeps its charge all the way, and in r²SCAN has a barrier back of at least 0.15 eV. Ways on which the charge leaves for a band weren't aimed at, and don't count. A move of under 2.5 Å counts only if the ion both loses a metal and gains one. Changing places with an O was hardly searched. A hop may only cross the void that it's in, and leaving that can take several times as much, so the lowest doesn't show how mobile it is. A hop's barrier is r²SCAN's highest saddle over the start, with no zero-point energy or correction for images. Where it has several, those within 0.1 eV of that one were tested too, and some lower ones, as where its prefactor is large. Its rate adds the waiting time over any of them that lengthens the wait by a quarter or more in some method. An untested one may still be the slowest. A rate is along that one way, and counts no time in any minimum but the start. A hop's end may fall further. A single hop may be undone, so these aren't the activation energies of diffusion. Climbing-image nudged elastic bands (NEBs) ran towards the likeliest neighbouring minima. A saddle was sought at each hump, and any that converged was relaxed down both sides, until saddles, or NEBs with no hump, joined the two ends, or a few rounds had run. The lowest hops found are given, with each sort of end in turn. Rates are from harmonic transition-state theory with quantum modes and no thermal expansion, times Skodje and Truhlar's tunnelling factor for a parabolic barrier. A prefactor is one saddle's rate divided by exp(−barrier/kT), so it includes the zero-point energy, which the barrier leaves out. Every method's rate has r²SCAN's prefactor, in which any other mode within 15 cm⁻¹ of zero counts as 15. The modes are the whole cell's, at the lower cutoff. Structures and charges are r²SCAN's. A way that was still unjoined after a few rounds of NEBs was dropped, unless those put it under every joined hop, in which case more were run. In, Ga and Zn count as bonded to O, F or N within 2.65, 2.35 and 2.5 Å, and to Cl within 0.35 more. Two anions are bonded within 2.1 Å, or 2.3 with Cl. A metal's count of O leaves out an added O₂. Its bond to O is broken or made if it passes that length by 0.15 Å on both sides.", "film's_making": "The film is modelled by 8 cubic, periodic and stoichiometric cells of 154 atoms, with no surface and no hydrogen of their own. A learned potential cooled each from a melt, at 10 K/ps from 1,900 to 700 K, at no pressure. r²SCAN relaxed the cells to zero pressure, though a cube keeps a shear stress of about 1 GPa, and aged them: it put a vacancy (neutral, and +2) or a proton at each O, or a hydride beside each metal atom, relaxed, undid that and relaxed again, and kept any form that was over 0.04 eV lower with no O–O or metal–metal bond. A wider search can still find lower ones. A sputtered or ALD film isn't made so, and its structure may differ.", "known_errors": "At 14 sites of seven such defects in two compositions, r²SCAN's search was repeated with about twice the starts and paths. Two, of F and Cl in an O's place, found lower starts and hadn't ended. Of the others' 14 lowest barriers, eight stayed within 0.05 eV, and six fell, by 3 to 23%, so a lower hop is often missed. Converged again in cells four times as large, in r²SCAN at the lower cutoff, 13 barriers moved by 0.06 eV (root mean square; 4% of their mean), and one of them by about 20%. Another, which moves 26 atoms, didn't converge there. At the same structures, 94 r²SCAN barriers, none of them O₂'s, differed in VASP by 0.05 eV (root mean square; 4% of their mean), and the oxide ion's by 9%. Against the RPA at the same structures, 131 barriers of F, Cl, N₂ and the oxide ion differed by 8% in r²SCAN, 4% in HSE06, 5% in DD-PBE0 and 14% in HISS (root mean squares, over their mean of 1.3 eV). These defects' prefactors weren't tested, and nor was the harmonic approximation.", "lab_check": "We know of no measured barrier or rate that is surely this defect's, so these values are unchecked.", "cell": {"atoms": "In7 Ga21 Zn42 O84", "side_Å": 12.43, "film's_density_g/cm³": 5.44}, "site": "cell 6, site 96, an O that was chosen at random, apart from its cell's others", "charges": [{"charge": "−1", "start": {"it_is": "a fluoride ion", "its_anions": [{"atom": "F", "its_metals_(and_how_many_O_each_has)": "Ga at 1.95 Å (4 O), Zn at 2.21 Å (4 O), Zn at 2.33 Å (4 O)", "Bader_charge_e": -0.8}]}, "search": "21 relaxations at neighbouring places, 33 NEBs and 32 saddles, some of which may be the same", "hops": [{"hop": "F moves to another place", "its_move_Å": 3.52, "its_metals": {"kept": "none", "lost": "GaZn2", "gained": "GaZn"}, "saddles_on_the_way": 5, "film's_change": {"furthest_move": "F by 3.52 Å", "move_over_0.5_Å": "1 F, 1 Zn and 1 In", "bonds_broken": "2 In–O and 2 Zn–O", "bonds_made": "1 Ga–O and 1 Zn–O"}, "saddle": {"its_unstable_mode_moves_most": "F", "its_anions": [{"atom": "F", "its_metals_(and_how_many_O_each_has)": "Zn at 2.07 Å (4 O), Zn at 2.09 Å (4 O)", "Bader_charge_e": -0.79}], "atoms_within_3.5_Å_of_the_moving_F_xyz": "F 0.00 0.00 0.00; Zn -1.04 1.53 -0.94; Zn 1.95 0.75 0.12; O 0.87 1.96 -1.41; O 0.26 1.21 2.47; O -0.21 -2.78 0.36; O -2.36 1.40 0.70; O 0.37 -0.56 -2.77; O 2.49 -0.94 1.08; Zn -1.93 -2.18 -0.52; Zn 1.41 -0.36 2.63; Ga 1.67 0.72 -2.48; Ga -1.57 1.28 2.41; O -2.62 0.95 -2.03; In 1.86 -2.94 0.01", "imaginary_wavenumber_cm⁻¹": 52}, "end": {"it_is": "a fluoride ion", "its_anions": [{"atom": "F", "its_metals_(and_how_many_O_each_has)": "Ga at 1.94 Å (4 O), Zn at 2.03 Å (3 O)", "Bader_charge_e": -0.79}]}, "end_over_the_start_eV": {"r²SCAN": 0.58, "HSE06": 0.62, "DD-PBE0": 0.66, "HISS": 0.79, "HSE06, relaxed": 0.62}, "barrier_eV": {"r²SCAN": 1.02, "HSE06": 1.09, "DD-PBE0": 1.16, "HISS": 1.39, "HSE06, relaxed": 1.09}, "barrier's_range_across_methods": {"eV": 0.37, "percent_of_their_mean": 32}, "zero-point_change_eV": -0.1, "rates": {"100 °C": {"prefactor_THz": 190.0, "log10_of_the_rate_per_second": {"r²SCAN": 0.5, "HSE06": -0.4, "DD-PBE0": -1.4, "HISS": -4.6, "HSE06, relaxed": -0.5}, "range_in_decades": 5.0}, "250 °C": {"prefactor_THz": 120.0, "log10_of_the_rate_per_second": {"r²SCAN": 4.2, "HSE06": 3.6, "DD-PBE0": 2.9, "HISS": 0.6, "HSE06, relaxed": 3.5}, "range_in_decades": 3.6}, "400 °C": {"prefactor_THz": 96.0, "log10_of_the_rate_per_second": {"r²SCAN": 6.3, "HSE06": 5.8, "DD-PBE0": 5.3, "HISS": 3.5, "HSE06, relaxed": 5.8}, "range_in_decades": 2.8}}}, {"hop": "F moves to another place", "its_move_Å": 2.02, "its_metals": {"kept": "none", "lost": "GaZn2", "gained": "InZn2"}, "saddles_on_the_way": 1, "at_the_highest": "a rearrangement on the way", "film's_change": {"furthest_move": "F by 2.02 Å", "move_over_0.5_Å": "1 F, 4 O, 1 In and 3 Zn", "bonds_broken": "1 In–O and 5 Zn–O", "bonds_made": "1 In–O and 3 Zn–O"}, "saddle": {"its_unstable_mode_moves_most": "Zn", "its_anions": [{"atom": "F", "its_metals_(and_how_many_O_each_has)": "Zn at 2.06 Å (4 O), Zn at 2.09 Å (3 O), In at 2.36 Å (6 O)", "Bader_charge_e": -0.8}], "moving_O's_metals": "Ga at 1.83 Å (4 O), Zn at 1.91 Å (4 O), Zn at 2.46 Å (4 O)", "atoms_within_3.5_Å_of_the_moving_O_xyz": "O 0.00 0.00 0.00; Ga -0.62 0.69 1.58; Zn 0.53 -1.76 -0.54; Zn -2.17 0.25 -1.14; O -1.00 2.41 0.88; Zn -0.53 2.55 -1.07; In 2.16 1.83 0.20; O -1.09 1.20 -2.38; Zn 0.82 0.69 -2.80; O 0.67 0.38 2.94; O 1.35 2.31 -1.60; O -3.09 0.56 0.43; O -0.89 -2.77 -1.41; O 1.82 -2.57 0.77; O -1.89 -0.15 2.75; O 2.12 -1.89 -1.83; O 3.39 0.13 0.29", "imaginary_wavenumber_cm⁻¹": 113}, "end": {"it_is": "a fluoride ion", "its_anions": [{"atom": "F", "its_metals_(and_how_many_O_each_has)": "Zn at 2.04 Å (3 O), Zn at 2.08 Å (4 O), In at 2.42 Å (6 O)", "Bader_charge_e": -0.8}]}, "end_over_the_start_eV": {"r²SCAN": 0.87, "HSE06": 0.94, "DD-PBE0": 0.97, "HISS": 1.03}, "barrier_eV": {"r²SCAN": 1.11, "HSE06": 1.2, "DD-PBE0": 1.24, "HISS": 1.36, "HSE06, relaxed": 1.2}, "barrier's_range_across_methods": {"eV": 0.24, "percent_of_their_mean": 20}, "zero-point_change_eV": -0.06, "rates": {"100 °C": {"prefactor_THz": 320.0, "log10_of_the_rate_per_second": {"r²SCAN": -0.5, "HSE06": -1.7, "DD-PBE0": -2.2, "HISS": -3.8, "HSE06, relaxed": -1.7}, "range_in_decades": 3.3}, "250 °C": {"prefactor_THz": 270.0, "log10_of_the_rate_per_second": {"r²SCAN": 3.7, "HSE06": 2.9, "DD-PBE0": 2.5, "HISS": 1.4, "HSE06, relaxed": 2.9}, "range_in_decades": 2.3}, "400 °C": {"prefactor_THz": 250.0, "log10_of_the_rate_per_second": {"r²SCAN": 6.1, "HSE06": 5.4, "DD-PBE0": 5.1, "HISS": 4.2, "HSE06, relaxed": 5.4}, "range_in_decades": 1.8}}, "notes": ["At the end, relaxing in HSE06 led to another structure, with a move of 2.0 Å, so that has no value."]}], "barriers_of_the_other_hops_that_were_found,_in_r²SCAN_at_the_lower_cutoff_eV": [1.4, 1.49, 1.62, 1.73, 1.83, 2.01]}], "note_on_the_runs": "A run of rough relaxations has up to four, with the time of all and the steps of the longest.", "run_times": ["rough r²SCAN relaxations of a search, in our DFT code, 6 runs (155 atoms): 86 to 1,141 s each on 4 vCPUs (AMD EPYC, Intel Xeon).", "rough r²SCAN bands, with their saddles and descents, in our DFT code, 33 runs (155 atoms): 274 to 5,403 s each on 4 vCPUs (AMD EPYC, AMD EPYC 9755, Intel Xeon).", "r²SCAN saddle search and single point, in our DFT code, 2 runs (155 atoms): 259 to 621 s each on 8 vCPUs (AMD EPYC 9755, Intel Xeon).", "single points in HSE06, DD-PBE0, HISS, with the search for lower states, in our DFT code, 4 runs (155 atoms): 37 to 42 s each on one H100.", "HSE06 saddle search and single point, in our DFT code, 2 runs (155 atoms): 26 to 46 s each on one H100.", "r²SCAN relaxation and single point, in our DFT code, 2 runs (155 atoms): 180 to 205 s each on 8 vCPUs (AMD EPYC, AMD EPYC 9755).", "HSE06 relaxation and single point, in our DFT code, 2 runs (155 atoms): 27 to 28 s each on one H100.", "the whole cell's rough r²SCAN force constants, by finite differences, in our DFT code, 3 runs (155 atoms): 161 to 165 s each on one H100."]}